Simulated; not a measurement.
{"formula": "InW4Se8", "space_group": "F-43m", "property": "magnetic ground state among collinear orders", "method": {"name": "r²SCAN", "program": "dft", "known_error": "On insulators without a U in our tests, it told rightly whether a magnet has a net moment or is an antiferromagnet in 124 of 135, missed measured ordered moments by 0.4 μB on average, and gave an order to 9 of 22 that really have none. Its competing phases and elements may have used any of our builds. Put on one zero, their energies agreed within 0.13 meV per atom in nine of ten, but about one magnetic run in fifty ended in another state."}, "notes": ["The moments are spins alone, and a site's is that within a sphere whose radius is about 0.4 of its atom's shortest bond.", "The values with spin–orbit coupling rest on a further run, with no atom moved and the spins started along c. All the others leave it out.", "With spin–orbit coupling a gap in r²SCAN is usually too narrow, so it needn't be nearer the real one than the gap without."], "caution": "Some of these results are doubtful; see the notes after them.", "values": {"magnetic_order": "ferromagnetic", "kind_of_order_is_decided_in_this_method": false, "net_moment_μB_per_formula_unit": 1.0, "magnetisation_T": 0.042, "site_moments_μB": {"W": [0.18, 0.12]}, "with_spin_orbit": {"sizes_of_spin_moments_μB": {"W": 0.15}, "net_spin_moment_μB_per_formula_unit": 0.89}, "without_it_on_the_same_k_points": {"sizes_of_spin_moments_μB": {"W": 0.16}, "net_spin_moment_μB_per_formula_unit": 1.0}, "list_of_orders": [{"order": "parallel spins", "energy_meV_per_magnetic_atom": 0}, {"order": "spins opposed in all of the W–W pairs at 6.32 Å", "energy_meV_per_magnetic_atom": 0.7}]}, "structure": {"cell": {"a": 10.37}, "sites": [["In", "4a", 0, 0, 0], ["W", "16e", 0.4015, 0.4015, 0.4015], ["Se", "16e", 0.1413, 0.1413, 0.1413], ["Se", "16e", 0.6349, 0.6349, 0.6349]], "relaxed_in": "r²SCAN", "starting_structure": "a guess, made by putting other elements into a known structure and scaling its cell"}, "ground_state": {"method": "r²SCAN", "program": "dft", "energy_above_hull_meV_per_atom": 100}, "notes_on_the_results": {"notes": ["By their coarse meshes of k-points, the list's energies can be several meV off.", "The magnetic order is undecided, since the lowest states are too close to rank with confidence. One of them has opposed spins and no net moment, and the values are for another.", "This is the lowest state found from 21 collinear starts. The list's distances and energies, per W, are from rougher runs with fewer k-points, on one structure close to the final one. With the two compared states relaxed and with the full k-points, the best other state lies 0.6 meV per W higher.", "A distortion to a lower symmetry strains the crystal by up to 1.4% and shifts atoms by up to 0.07 Å, which is averaged out in the structure that is given. Before that averaging, 3/4 of W has 6 Se at 2.47 to 2.77 Å and 1/4 has 6 Se (3 at 2.49 and 3 at 2.80 Å).", "In r²SCAN, a gap as narrow as this crystal's is often half the real one, or less."]}}